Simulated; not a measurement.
{"formula": "Ti2Zn3In3", "space_group": "Pmmm", "property": "plasma frequency and Fermi velocity", "method": {"name": "r²SCAN", "program": "The DFT code and BoltzTraP2 26.3.1", "known_error": "In our tests on 28 metals, its plasma frequencies missed the measured ones by 13% in the median and were mostly too high, most of all in the magnets Fe and FeSn, at 1.7 and 2.6 times the measured."}, "notes": ["BoltzTraP2 interpolated the bands from 1716 irreducible k-points. The sums over the Fermi surface are at 300 K, without spin–orbit coupling. The plasma frequency is Drude's, unscreened. All electrons are taken to have one mean free path λ, which isn't calculated. Correlations that make electrons heavier are left out."], "structure": {"cell": {"a": 4.144, "b": 4.147, "c": 8.158}, "sites": [["Ti", "2q", 0, 0, 0.2451], ["Zn", "1e", 0, 0.5, 0], ["Zn", "2t", 0.5, 0.5, 0.2368], ["In", "1b", 0.5, 0, 0], ["In", "1d", 0.5, 0, 0.5], ["In", "1g", 0, 0.5, 0.5]], "relaxed_in": "r²SCAN", "starting_structure": "a guess, made by putting other elements into a known structure and scaling its cell"}, "values": {"plasma_frequency_eV": 4.47, "rms_fermi_velocity_1e5_m_per_s": 6.2, "resistivity_times_mean_free_path_1e-16_ohm_m2": 16.5, "lowest_plasma_frequency_eV": 4.27, "highest_plasma_frequency_eV": 4.61, "resistivity_times_mean_free_path_along_best_axis_1e-16_ohm_m2": 14.8, "resistivity_times_mean_free_path_along_worst_axis_1e-16_ohm_m2": 19.3}, "ground_state": {"method": "r²SCAN", "program": "dft", "energy_above_hull_meV_per_atom": 25, "magnetic_order": "none"}, "notes_on_the_results": {"notes": ["The plasma frequency is 4.61 eV along b, 4.52 along a and 4.27 along c, with a root mean square of 4.47. On their own k-mesh, these sums have 0.35 states per eV and atom at the Fermi level.", "The resistivity times λ is 14.8 × 10⁻¹⁶ Ω m² along b, 16.0 along a and 19.3 along c, with a harmonic mean of 16.5."]}, "run_times": {"this_property": ["r²SCAN single point with band energies (8 atoms, 320 k-points, bands at 107 k-points): 14 s on 4 vCPUs (AMD EPYC).", "r²SCAN single point with band energies, 6 runs (8 atoms, 320 k-points): from 11 s (bands at 252 k-points) to 22 s (bands at 1,716 k-points) on 16 vCPUs (AMD EPYC), summing to 84 s.", "BoltzTraP2, band interpolation and Boltzmann transport, 4 runs (8 atoms, 5 bands): from 6 s (107 irreducible k-points) to 22 s (1,716 irreducible k-points) on 4 vCPUs (AMD EPYC), summing to 41 s.", "Together these used 26 vCPU-minutes."]}}